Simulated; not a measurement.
{"formula": "Rb2GaTe3O12", "space_group": "R-3m", "property": "Bader charges", "method": {"name": "r²SCAN, with Bader's analysis of the density", "program": "our DFT code", "known_error": "In our tests on over 100 crystals, our DFT code's and VASP's mean charges of an element differed by 0.01 e in the median, and by about 0.3 e at most, in perchlorates, where our DFT code's match a calculation with all the electrons."}, "notes": ["Sites are numbered by element in the order of the structure's list, and are given only where an element's atoms differ by 0.05 e or more.", "A Bader charge is not an oxidation state: in a salt it's usually smaller, and in an alloy it also counts how the atoms share the space.", "Our own script averages the atoms' charges, and gives any maximum of the density on a bond between two like atoms of a non-metal or metalloid to those atoms.", "Electrons between the atoms, as in an electride, count as an atom's unless the density has a maximum there.", "The values leave out spin–orbit coupling.", "The remaining notes are on the crystal's structure and ground state.", "Without a U, r²SCAN can turn an insulating oxide or halide with moments into a metal.", "r²SCAN can give a metal moments that are too large, or that the real one lacks, and can choose the wrong order."], "values": {"mean_charges_e": {"Rb": 0.91, "Ga": 2.09, "Te": 3.49, "O": -1.2}, "charges_of_unlike_sites_e": {"O1": -1.17, "O2": -1.23}, "mean_basin_volumes_Å3": {"Rb": 27.1, "Ga": 6.8, "Te": 8.4, "O": 14.3}}, "structure": {"cell": {"a": 7.223, "c": 17.12}, "sites": [["Rb", "6c", 0, 0, 0.371], ["Ga", "3a", 0, 0, 0], ["Te", "9d", 0.5, 0, 0.5], ["O", "18h", 0.1331, 0.8669, 0.9396], ["O", "18h", 0.1314, 0.8686, 0.191]], "relaxed_in": "r²SCAN", "starting_structure": "a guess, made by putting other elements into another crystal's structure, and relaxing or resizing it with learned potentials"}, "ground_state": {"method": "r²SCAN", "program": "our DFT code", "energy_above_hull_meV_per_atom": 11, "magnetic_order": "ferromagnetic"}, "notes_on_the_results": {"notes": ["The remaining notes are on the crystal's structure and ground state.", "The ground state's Fermi level lies about 0.2 eV below a gap of about 1.7 eV, with 1 hole between them for every 18 atoms."]}, "run_times": {"this_property": ["Our DFT code, r²SCAN single point with Bader charges (18 atoms, 7×7×7 k-mesh, spin-polarised): 45 s on 16 vCPUs (Intel Xeon)."]}}